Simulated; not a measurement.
{"formula": "Bi4Nb2O11", "space_group": "P-1", "property": "Bader charges", "method": {"name": "r²SCAN, with Bader's analysis of the density", "program": "our DFT code", "known_error": "In our tests on over 100 crystals, our DFT code's and VASP's mean charges of an element differed by 0.01 e in the median, and by about 0.3 e at most, in perchlorates, where our DFT code's match a calculation with all the electrons."}, "notes": ["Sites are numbered by element in the order of the structure's list, and are given only where an element's atoms differ by 0.05 e or more.", "A Bader charge is not an oxidation state: in a salt it's usually smaller, and in an alloy it also counts how the atoms share the space.", "Our own script averages the atoms' charges, and gives any maximum of the density on a bond between two like atoms of a non-metal or metalloid to those atoms.", "The values leave out spin–orbit coupling."], "values": {"mean_charges_e": {"Bi": 1.98, "Nb": 2.88, "O": -1.24}, "charges_of_unlike_sites_e": {"Bi1": 1.92, "Bi2": 1.97, "Bi3": 2.02, "Bi4": 2.0, "O1": -1.24, "O2": -1.24, "O3": -1.22, "O4": -1.21, "O5": -1.28, "O6": -1.27, "O7": -1.25, "O8": -1.26, "O9": -1.28, "O10": -1.23, "O11": -1.19}, "mean_basin_volumes_Å3": {"Bi": 18.9, "Nb": 9.2, "O": 14.0}}, "structure": {"cell": {"a": 6.627, "b": 7.693, "c": 9.901, "alpha": 79.13, "beta": 89.81, "gamma": 89.76}, "sites": [["Bi", "2i", 0.075, 0.0537, 0.3165], ["Bi", "2i", 0.1247, 0.551, 0.3332], ["Bi", "2i", 0.2495, 0.8715, 0.0228], ["Bi", "2i", 0.2659, 0.3763, 0.0211], ["Nb", "2i", 0.4021, 0.1932, 0.6919], ["Nb", "2i", 0.41, 0.6935, 0.6834], ["O", "2i", 0.0415, 0.0907, 0.1041], ["O", "2i", 0.1027, 0.6125, 0.1187], ["O", "2i", 0.1314, 0.6517, 0.6703], ["O", "2i", 0.1333, 0.2612, 0.6492], ["O", "2i", 0.2819, 0.8523, 0.264], ["O", "2i", 0.2804, 0.2736, 0.2618], ["O", "2i", 0.3431, 0.945, 0.7128], ["O", "2i", 0.3902, 0.1754, 0.8935], ["O", "2i", 0.4128, 0.6353, 0.9024], ["O", "2i", 0.4876, 0.4525, 0.6854], ["O", "2i", 0.4923, 0.7819, 0.5001]], "relaxed_in": "r²SCAN", "starting_structure": "a guess, made by putting other elements into another crystal's structure, and relaxing or resizing it with learned potentials"}, "ground_state": {"method": "r²SCAN", "program": "our DFT code", "energy_above_hull_meV_per_atom": 0, "magnetic_order": "none"}, "notes_on_the_results": {"notes": ["The remaining notes are on the crystal's structure and ground state.", "Without spin–orbit coupling, a wide gap in r²SCAN of an oxide of Bi is typically within about 10% of the measured edge of absorption."]}, "run_times": {"this_property": ["Our DFT code, r²SCAN single point with Bader charges (34 atoms, 90 k-points): 26 s on 16 vCPUs (AMD EPYC)."]}}